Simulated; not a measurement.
{"title": "Ordered monolayers of R–SH (R = octyl) on bare tetragonal SrTiO₃(001), SrO-ended", "method": "Plane-wave PAW DFT in VASP 6.6.1, at 0 K with no vibrations. rev-vdW-DF2 relaxed the structures, and r²SCAN+rVV10, optB88-vdW and BEEF-vdW are single points on those. The three vdW-DFs use VASP's recommended PAW datasets at 500 eV, and r²SCAN+rVV10 harder ones at 600 eV. The single points have real-space projectors, a dipole correction and on a metal a finer mesh of k-points than the relaxations. Smearing is Gaussian, of 0.15 eV on a metal and otherwise 0.03, and energies are extrapolated to none. At each density, rigid molecules with extended chains were packed from random starts, the learned potential PET-MAD-S with D3 relaxed and varied the best of those, and DFT relaxed the lowest few. The free molecule is the lowest of up to four conformers, with its chain extended. A second search on the potential began from the lowest arrangements of the heads and their protons that it had found with ethyl tails.", "known_errors": "This kind of calculation missed our marks against measured monolayers, each of which was compared at its measured density, or else at the one with the lowest energy per molecule. For 33 layers the change of work function was off by 0.5 to 0.6 eV (69 to 87%, by the functional), mostly too negative, which is about as poor as guessing one value. Only 8 of those were measured from a clean face, and there rev-vdW-DF2 was off by 0.4 eV (56%). The tilts of 22 were off by 23° (109%), mostly too large. The thicknesses of 13 were off by 18%, and the densities of 18 by 19%, both mostly too small. The energies are unchecked. A second, harder search of 55 random layers found a packing over 0.1 eV lower for 3 of them, by up to 0.3 eV (16%). It moved their changes of work function, which depend strongly on the packing, by about 0.14 eV (12%) on average, and by up to 1.6 eV. Finer k-points moved 16 layers' energies by at most 0.02 eV (0.3% on average). The layer is a perfect crystal with at most three molecules in its cell, on a flat face. So small a cell can space the heads unevenly, which overstates a layer's crowding. A real layer has disordered chains, domains and pinholes, and may rebuild the face, as thiolates do on Cu, Ag and Au by binding adatoms. The search started from the stated form of the head, with acidic protons free to move, so another form may be lower. No barrier to forming the layer, or to its falling apart, was calculated. The energies leave out the entropy that a gas loses on binding, and any solvent, so they don't by themselves say which density forms. ", "face": {"name": "bare tetragonal SrTiO₃(001), SrO-ended", "made": "The slab was cut from the bulk crystal, with 5 planes, of which the lowest 2 are held. Its back is bare and relaxed. It keeps the lattice constants of r²SCAN+rVV10, and was relaxed again in each layer's own cell.", "caveat": "This slab is the plain cut of the crystal's low-temperature form, and leaves out any reconstruction of the real face.", "known_error": "This slab is thin: with four more planes, one layer's change of work function grew by 0.29 eV (12%), and the energy moved by at most 0.05 eV (4%). "}, "molecule": {"formula": "C₈H₁₈S", "smiles": "SCCCCCCCC", "R": "octyl"}, "equation": "R–SH → RS* + H*", "notation": "* marks what is on the face, and a negative energy is downhill from the clean face and the gas. The H* is on one of the face's anions. A tilt is from the face's normal, and the thickness runs from the clean face's highest atom to each molecule's highest, both other than H, and is averaged over the cell's molecules. The change of work function is that of the vacuum level over the face, against that under the slab. It leaves out band bending.", "layers": [{"molecules_per_nm²": 4.95, "area_per_molecule_Å²": 20.2, "molecules_in_the_cell": 3, "k_points": "3×2", "energy_of_the_equation_per_molecule_eV": {"rev-vdW-DF2": -1.71, "r²SCAN+rVV10": -1.85, "optB88-vdW": -2.05, "BEEF-vdW": -1.4}, "energy_per_area_in_rev-vdW-DF2_eV_per_nm²": -8.5, "change_of_work_function_eV": {"rev-vdW-DF2": 1.9, "r²SCAN+rVV10": 2.05, "optB88-vdW": 1.94, "BEEF-vdW": 2.01}, "tilt_of_each_tail_degrees": [33, 33, 28], "thickness_Å": 11.3, "gauche_bonds_within_the_cell's_tails": 0, "each_molecule's_bonds_to_the_face_Å": ["S–Sr 3.18, S–Sr 3.24", "S–Sr 2.99, S–Sr 3.09", "S–Sr 3.06, S–Sr 3.08"], "packings_relaxed_with_the_potential": 472, "DFT's_other_packings_above_it_eV_per_molecule": [0.1, 0.11], "notes_on_the_results": {"doubts": ["Protons moved as it relaxed. In each cell the molecules have given 2 to the face, where by the equation they give 3. The values are of the relaxed structure."]}}, {"molecules_per_nm²": 3.3, "area_per_molecule_Å²": 30.3, "molecules_in_the_cell": 1, "k_points": "3×3", "energy_of_the_equation_per_molecule_eV": {"rev-vdW-DF2": -1.88, "r²SCAN+rVV10": -2.03, "optB88-vdW": -2.19, "BEEF-vdW": -1.66}, "energy_per_area_in_rev-vdW-DF2_eV_per_nm²": -6.2, "change_of_work_function_eV": {"rev-vdW-DF2": 2.4, "r²SCAN+rVV10": 2.59, "optB88-vdW": 2.45, "BEEF-vdW": 2.53}, "tilt_of_each_tail_degrees": [54], "thickness_Å": 8.5, "gauche_bonds_within_the_cell's_tails": 0, "each_molecule's_bonds_to_the_face_Å": ["S–Sr 2.99, S–Sr 3.03"], "packings_relaxed_with_the_potential": 172, "DFT's_other_packings_above_it_eV_per_molecule": [0.04, 0.05]}], "between_the_densities": {"molecules_per_nm²_with_the_lowest_energy_per_molecule": {"rev-vdW-DF2": 3.3, "r²SCAN+rVV10": 3.3, "optB88-vdW": 3.3, "BEEF-vdW": 3.3}, "one_density_is_within_0.05_eV_of_the_lowest_in_every_method": true, "energy_of_each_added_molecule_eV": {"from 3.30 to 4.95 per nm²": {"rev-vdW-DF2": -1.4, "r²SCAN+rVV10": -1.5, "optB88-vdW": -1.8, "BEEF-vdW": -0.9}}, "note": "An added molecule's energy is a small difference between two layers, which magnifies their errors several times."}, "structure_of_one_layer": {"molecules_per_nm²": 4.95, "cell_Å": [[5.502, 0.0, 0.0], [0.0, 11.005, 0.0], [0.0, 0.0, 42.0]], "atoms_Å": ["Sr 2.75 0.00 1.19 held", "Sr 5.50 2.75 1.19 held", "O 5.50 0.00 1.00 held", "O 2.75 2.75 1.00 held", "Ti 2.75 2.75 2.92 held", "Ti 5.50 0.00 2.92 held", "O 1.31 1.44 2.95 held", "O 4.19 4.06 2.96 held", "O 4.06 1.31 2.96 held", "O 1.44 4.19 2.95 held", "Sr 5.51 2.69 4.98", "Sr 2.77 0.04 4.98", "O 2.78 2.81 4.93", "O -0.05 -0.05 4.93", "Ti 5.52 0.02 7.01", "Ti 2.74 2.73 7.00", "O 4.03 4.27 7.04", "O 1.49 1.26 6.81", "O 1.25 4.04 6.94", "O 4.24 1.50 6.92", "Sr 2.75 0.11 8.95", "Sr 5.48 2.70 8.95", "O 5.60 0.11 8.86", "O 2.65 2.68 8.85", "Sr 2.75 5.50 1.19 held", "Sr 5.50 8.26 1.19 held", "O 5.50 5.50 1.00 held", "O 2.75 8.25 1.00 held", "Ti 2.75 8.26 2.92 held", "Ti 5.50 5.50 2.92 held", "O 1.31 6.94 2.95 held", "O 4.19 9.57 2.96 held", "O 4.06 6.82 2.96 held", "O 1.44 9.69 2.95 held", "Sr 5.50 8.31 4.96", "Sr 2.75 5.44 4.97", "O 2.79 8.28 4.97", "O -0.04 5.49 4.96", "Ti 5.50 5.50 6.85", "Ti 2.75 8.26 6.85", "O 3.98 9.72 7.09", "O 1.49 6.77 6.87", "O 1.25 9.49 6.92", "O 4.23 7.00 6.96", "Sr 2.70 5.46 8.84", "Sr 5.53 8.27 8.80", "O 5.69 5.70 8.97", "O 2.54 8.02 8.99", "S 1.12 1.07 11.51", "C 1.25 1.10 13.33", "C 2.45 1.89 13.84", "C 2.43 1.91 15.38", "C 3.56 2.71 16.02", "C 3.48 2.68 17.55", "C 4.59 3.46 18.25", "C 4.50 3.39 19.78", "C 5.65 4.10 20.49", "H 1.31 0.05 13.67", "H 0.31 1.54 13.72", "H 2.43 2.92 13.45", "H 3.38 1.43 13.47", "H 2.47 0.86 15.75", "H 1.46 2.32 15.72", "H 3.53 3.76 15.66", "H 4.54 2.31 15.69", "H 2.50 3.08 17.87", "H 3.51 1.63 17.89", "H 5.58 3.07 17.93", "H 4.57 4.52 17.93", "H 4.47 2.33 20.09", "H 3.54 3.83 20.10", "H 5.70 5.16 20.21", "H 5.55 4.04 21.58", "H 6.62 3.64 20.21", "S 4.14 9.47 11.17", "C 3.20 8.45 12.38", "C 4.01 8.21 13.65", "C 4.12 9.42 14.57", "C 5.14 9.18 15.69", "C 5.21 10.29 16.73", "C 6.26 10.04 17.81", "C 6.33 11.14 18.86", "C 7.39 10.90 19.93", "H 2.96 7.48 11.91", "H 2.24 8.95 12.60", "H 5.02 7.88 13.35", "H 3.56 7.37 14.21", "H 3.13 9.64 15.01", "H 4.41 10.31 13.98", "H 6.14 9.05 15.23", "H 4.91 8.22 16.19", "H 5.42 11.26 16.23", "H 4.21 10.41 17.21", "H 6.05 9.07 18.31", "H 7.25 9.92 17.33", "H 5.34 11.25 19.34", "H 6.53 12.10 18.35", "H 8.39 10.78 19.48", "H 7.45 11.74 20.65", "H 7.18 9.98 20.50", "S 4.21 4.32 11.25", "C 5.62 5.14 12.12", "C 5.58 4.95 13.63", "C 6.74 5.67 14.33", "C 6.67 5.61 15.86", "C 7.78 6.41 16.55", "C 7.70 6.40 18.07", "C 8.80 7.21 18.75", "C 8.71 7.19 20.27", "H 5.62 6.22 11.89", "H 6.58 4.72 11.74", "H 5.61 3.87 13.87", "H 4.62 5.33 14.02", "H 6.75 6.73 14.01", "H 7.70 5.24 13.98", "H 6.70 4.56 16.20", "H 5.68 6.01 16.18", "H 8.76 6.02 16.23", "H 7.74 7.46 16.20", "H 6.71 6.79 18.39", "H 7.74 5.35 18.43", "H 8.76 8.25 18.38", "H 9.79 6.82 18.43", "H 8.81 6.17 20.66", "H 9.51 7.81 20.73", "H 7.74 7.59 20.61", "H 5.19 5.28 9.74", "H 3.01 8.49 9.75", "H 0.12 0.13 11.46"]}, "run_times": ["rev-vdW-DF2 relaxation of a molecule in VASP, with the learned potential PET-MAD-S choosing the steps, 2 runs (27 atoms): 268 to 273 s each on 32 vCPUs (AMD EPYC).", "single points of a molecule in VASP, in rev-vdW-DF2, optB88-vdW, BEEF-vdW (27 atoms): 271 s on 32 vCPUs (AMD EPYC).", "single points of a molecule in VASP, in r²SCAN+rVV10 (27 atoms): 659 s on 32 vCPUs (AMD EPYC).", "search over packings with the learned potential PET-MAD-S and D3, 6 runs (75 to 129 atoms): 544 to 1,478 s each on 32 vCPUs (AMD EPYC, Intel Xeon).", "rev-vdW-DF2 relaxation in VASP, with the learned potential PET-MAD-S choosing the steps, 6 runs (51 to 129 atoms): 320 to 1,187 s each on 32 vCPUs (AMD EPYC, Intel Xeon).", "rev-vdW-DF2 relaxation in VASP, with the learned potential PET-MAD-S choosing the steps, 4 runs (24 to 48 atoms): 503 to 1,326 s each on 16 vCPUs (AMD EPYC).", "single points in VASP, in rev-vdW-DF2, optB88-vdW, BEEF-vdW, 2 runs (51 to 129 atoms): 279 to 821 s each on 32 vCPUs (AMD EPYC, Intel Xeon).", "single points in VASP, in r²SCAN+rVV10, 4 runs (24 to 129 atoms): 403 to 1,320 s each on 32 vCPUs (AMD EPYC, Intel Xeon).", "single points in VASP, in rev-vdW-DF2, with spin, 2 runs (51 to 129 atoms): 613 to 797 s each on 32 vCPUs (AMD EPYC, Intel Xeon).", "single points in VASP, in rev-vdW-DF2, optB88-vdW, BEEF-vdW, 2 runs (24 to 48 atoms): 655 to 1,416 s each on 16 vCPUs (AMD EPYC).", "search over packings with the learned potential PET-MAD-S and D3, 6 runs (33 to 51 atoms): 131 to 227 s each on 16 vCPUs (AMD EPYC, Intel Xeon)."]}